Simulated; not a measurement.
{"material": "P6/mmm LaCu₂(10-11) on P4/nmm BiOCl(001)", "family": "metals on semiconductors and insulators", "design": {"substrate": "BiOCl", "film": "LaCu2", "fit": 1}, "method": "One abrupt interface between two stoichiometric slabs in vacuum, at 0 K, with the film strained to the substrate. Indices are on the axes of each space group's standard setting. Each crystal was relaxed beforehand in r²SCAN+rVV10 in VASP. The learned potential PET-MAD ranked its faces and endings, and with D3 chose the arrangement, and but for magnetic metals and some other magnets set the film's thinning and inner displacements and each slab's far face, which DFT holds as they are. r²SCAN+rVV10 in our DFT code (PAW, 480 eV, dipole correction) relaxed up to 6 Å on each side of the interface, and the same atoms of each slab alone, for up to three pairs of endings. The values are those of the pair with the highest work of separation less the cost of its two cuts, which is the potential's less what the bare slabs gain in DFT. Band edges are those of the unstrained bulk crystals in HSE06, plus any spin–orbit shift, lined up by the atoms' potentials in each slab's middle, and followed to the interface along any field there. The spin–orbit shifts of BiOCl are HSE06's own, on that build. They're how far the whole zone's edges move, against the mean potential, when the coupling is turned on.", "check_against_measurements": {"summary": "The barriers were compared with published measurements on 249 pairs, whatever face was measured and with a pair's two barriers related by its measured gap, and were 0.45 eV off for electrons and 0.53 for holes (root mean square), with the largest misses on wide gaps. Their differences between two substrates under one metal beat predicting none, though for electrons only narrowly without the gaps of over 5 eV, but those between two metals on one substrate didn't: they were 0.44 eV off against 0.38, though 70% of those measured at 0.2 eV or more had the right sign. The works were compared with those of 62 pairs, mostly from liquid drops on ceramics or glass and then raised by 28% (the median by which the solid metals' calculated surface energies exceed their liquids' measured surface tensions), and were 0.76 J/m² too high on average, most of all on nitrides, SiC and diamond, and their differences were worse than predicting none (1.04 against 0.54 J/m²). The dipole is unchecked. Where two metals' barriers were calculated to differ by 0.65 eV or more, the measured difference was typically a third of that, so a ranking of metals is the calculation's, and may not hold in real contacts. The 25 electron barriers that were calculated at 0.6 eV or less, with 1.5 eV or more for holes, were 0.5 eV too low on average. About a fifth of the library was added after this comparison: most of its magnets, ordered alloys and semimetals, every crystal of over 24 atoms, and those with Pr, Nd or a noble gas. Eleven electron barriers with those metals, seven of them Cr's, were then 0.77 eV off, or 0.43 without Cr on BN, which was 2.2 eV too low. Three more were stopped unfinished.", "properties": {"electron barrier": {"bar": "missed, with an error in a change of substrate of 0.63 eV, against a bar of 0.40 and 1.31 for predicting no change", "least_change_taken_as_resolved": "0.65 eV"}, "hole barrier": {"bar": "missed, with an error in a change of substrate of 0.80 eV, against a bar of 0.40 and 1.71 for predicting no change", "least_change_taken_as_resolved": "0.8 eV"}}, "failed": {"a barrier's change between two metals on one substrate": "an error of 0.44 eV, against a bar of 0.40 and 0.38 for predicting no change", "work of separation": "an error in a change of 1.04 J/m², against a bar of 0.45 and 0.54 for predicting no change"}}, "known_limit": "Against measurements of liquid metals on crystals with a gap, this method's works of separation did worse than predicting no change. They are those of ideal, clean faces, and can be many times the measured ones, above all on diamond, SiC and nitrides.", "warnings": ["Nothing tests how far the two crystals would react in time, or whether this interface could be grown. Other faces, endings or oxygen contents can give very different values."], "caution": "Some of these results are doubtful; see the notes after them.", "substrate": {"formula": "BiOCl", "space_group": "P4/nmm", "lattice_lengths_A": [3.893, 3.893, 7.352], "face": "(001)", "cells_in_the_ending": 1, "outer_planes_before_relaxing": "Cl, Bi at 1.3 Å, O₂ at 2.6 Å", "on_the_relaxed_bare_face": "each element's outermost atom lies at a depth of 0.0 Å for Cl, 1.4 Å for Bi and 2.6 Å for O", "hse06_gap_eV": 3.24, "r2scan_rvv10_gap_without_spin_orbit_coupling_eV": 3.0, "spin_orbit_coupling_included": true, "bare_ionisation_energy_eV": 8.23, "bare_electron_affinity_eV": 4.99}, "film": {"formula": "LaCu2", "space_group": "P6/mmm", "lattice_lengths_A": [4.283, 4.283, 3.848], "face": "(10-11)", "cells_in_the_ending": 1, "outer_planes_before_relaxing": "Cu, La at 0.4 Å, Cu at 0.9 Å, Cu at 2.7 Å", "on_the_relaxed_bare_face": "each element's outermost atom lies at a depth of 0.0 Å for Cu and 0.2 Å for La", "note": "The lattice lengths are the unstrained crystal's, and the bare levels the strained film's.", "bare_work_function_eV": 3.15}, "fit": "2 cells of LaCu₂(10-11) on 3 of BiOCl(001), with [11-2-3] along [110], in 45.5 Å² and 84 atoms; the film is strained by +4.3% and −4.8% in the plane and +0.5% along its normal", "values": {"electron_barrier_eV": null, "hole_barrier_eV": null, "work_of_separation_J_per_m2": 0.7, "shortest_distance_across_A": 2.95, "interface_dipole_eV": null}, "standard_errors": {"electron_barrier_eV": null, "hole_barrier_eV": null, "interface_dipole_eV": null}, "definitions": {"electron_barrier_eV": "The substrate's conduction edge less the Fermi level.", "hole_barrier_eV": "The Fermi level less the substrate's valence edge.", "work_of_separation_J_per_m2": "The energy to part the interface into two relaxed slabs, with the film still strained.", "shortest_distance_across_A": "The shortest distance between an atom of the substrate and one of the film.", "interface_dipole_eV": "How far joining raises the film's levels against the substrate's, from where a common vacuum level puts them.", "standard_errors": "Rough allowances for tied endings, a field in a slab, charge in r²SCAN's bands or a semimetal's gap on the k-mesh. They aren't statistical, and leave out the method's own error."}, "search": ["the learned potential PET-MAD, with D3's dispersion, relaxed 32 placings, and has a work of separation of 0.98 J/m² for this one", "BiOCl ends, before relaxing and in one cell of its face, in Cl, Bi at 1.3 Å, O₂ at 2.6 Å", "LaCu₂ ends, before relaxing and in one cell of its face, in Cu, La at 0.4 Å, Cu at 0.9 Å, Cu at 2.7 Å"], "other_endings": [], "bonding": "shortest distance across 2.95 Å (La–Cl, the film's atom first); contacts within 1.17 times their covalent radii and 0.7 Å of both atoms' shortest: La–Cl 11.0 per nm² at 2.95–3.46 Å, La–Bi 2.2 per nm² at 3.80 Å", "structure": {"cell_A": [[3.893, 3.893, 0.0], [-7.786, 3.893, 0.0], [0.0, 0.0, 48.0]], "symbols": "Cl Bi O O Bi Cl Cl Bi O O Bi Cl Cl Bi O O Bi Cl Cl Bi O O Bi Cl Cl Bi O O Bi Cl Cl Bi O O Bi Cl Cl Bi O O Bi Cl Cl Bi O O Bi Cl Cl Bi O O Bi Cl Cu La Cu Cu La Cu Cu La Cu Cu La Cu Cu La Cu Cu La Cu Cu La Cu Cu La Cu Cu La Cu Cu La Cu", "substrate_atoms": 54, "positions_from_the_learned_potential_A": [[-1.95, 3.9, 7.37], [-3.9, 5.84, 8.75], [-3.89, 3.9, 10.0], [-1.95, 5.84, 10.0], [-1.95, 3.9, 11.25], [-3.89, 5.84, 12.59], [-1.95, 3.89, 14.77], [-3.89, 5.84, 16.1], [-3.89, 3.89, 17.35], [-1.95, 5.84, 17.35], [-1.95, 3.89, 18.61], [-3.89, 5.84, 19.94], [-1.95, 3.89, 22.12], [-3.88, 5.83, 23.31], [-3.9, 3.89, 24.64], [-1.95, 5.83, 24.66], [-1.93, 3.87, 25.8], [-3.96, 5.96, 27.38], [-5.84, 3.9, 7.37], [-0.0, 1.95, 8.75], [-0.0, 0.0, 10.0], [1.94, 1.95, 10.0], [-5.84, 3.9, 11.25], [0.0, 1.95, 12.59], [-5.84, 3.89, 14.77], [0.0, 1.95, 16.1], [0.0, 0.0, 17.35], [1.95, 1.95, 17.35], [-5.84, 3.89, 18.61], [0.0, 1.95, 19.94], [-5.84, 3.89, 22.12], [-0.0, 1.95, 23.27], [-7.77, 3.9, 24.61], [-5.83, 5.84, 24.6], [-5.85, 3.92, 25.8], [0.09, 1.96, 27.28], [1.95, 3.9, 7.37], [-0.0, 5.84, 8.75], [-0.0, 3.9, 10.0], [-1.95, 1.95, 10.0], [1.94, 3.9, 11.25], [-3.89, 1.95, 12.59], [1.95, 3.89, 14.77], [-3.89, 1.95, 16.1], [0.0, 3.89, 17.35], [-1.95, 1.95, 17.35], [1.95, 3.89, 18.61], [-3.89, 1.95, 19.94], [1.95, 3.89, 22.12], [-3.92, 1.96, 23.3], [-0.02, 3.9, 24.61], [-1.96, 1.96, 24.6], [1.94, 3.9, 25.73], [-0.06, 5.66, 27.5], [0.05, 0.35, 40.49], [1.19, 3.32, 40.63], [-1.48, 2.22, 39.95], [-0.73, 4.25, 38.6], [0.44, 1.13, 37.77], [1.54, 3.99, 37.61], [-1.73, 1.58, 35.68], [-4.48, 6.33, 35.23], [0.55, 1.35, 34.79], [1.12, 2.71, 32.64], [-1.64, 1.67, 32.8], [-4.33, 6.52, 31.81], [0.38, 0.87, 30.71], [-2.23, 5.64, 29.74], [-1.11, 2.79, 30.3], [-3.84, 2.29, 40.49], [-2.7, 5.26, 40.63], [-5.38, 4.16, 39.95], [-4.63, 6.19, 38.6], [-3.46, 3.08, 37.77], [-2.35, 5.94, 37.61], [-5.62, 3.52, 35.68], [-0.59, 4.38, 35.23], [-3.34, 3.3, 34.79], [-2.75, 4.7, 32.72], [-5.54, 3.67, 32.8], [-0.39, 4.59, 31.85], [-3.46, 2.88, 30.77], [1.59, 3.67, 29.59], [-5.04, 4.7, 30.27]], "relaxed_positions_A": [[-1.95, 3.9, 7.37], [-3.9, 5.84, 8.75], [-3.89, 3.9, 10.0], [-1.95, 5.84, 10.0], [-1.95, 3.9, 11.25], [-3.89, 5.84, 12.59], [-1.95, 3.89, 14.77], [-3.89, 5.84, 16.1], [-3.89, 3.89, 17.35], [-1.95, 5.84, 17.35], [-1.95, 3.89, 18.61], [-3.89, 5.84, 19.94], [-1.95, 3.89, 22.12], [-3.9, 5.83, 23.41], [-3.91, 3.89, 24.69], [-1.96, 5.83, 24.71], [-1.96, 3.87, 25.88], [-3.98, 5.96, 27.46], [-5.84, 3.9, 7.37], [-0.0, 1.95, 8.75], [-0.0, 0.0, 10.0], [1.94, 1.95, 10.0], [-5.84, 3.9, 11.25], [0.0, 1.95, 12.59], [-5.84, 3.89, 14.77], [0.0, 1.95, 16.1], [0.0, 0.0, 17.35], [1.95, 1.95, 17.35], [-5.84, 3.89, 18.61], [0.0, 1.95, 19.94], [-5.84, 3.89, 22.12], [-0.01, 1.94, 23.4], [-7.77, 3.9, 24.68], [-5.83, 5.82, 24.68], [-5.86, 3.9, 25.89], [0.05, 1.99, 27.37], [1.95, 3.9, 7.37], [-0.0, 5.84, 8.75], [-0.0, 3.9, 10.0], [-1.95, 1.95, 10.0], [1.94, 3.9, 11.25], [-3.89, 1.95, 12.59], [1.95, 3.89, 14.77], [-3.89, 1.95, 16.1], [0.0, 3.89, 17.35], [-1.95, 1.95, 17.35], [1.95, 3.89, 18.61], [-3.89, 1.95, 19.94], [1.95, 3.89, 22.12], [-3.92, 1.95, 23.41], [-0.04, 3.9, 24.68], [-1.97, 1.97, 24.67], [1.93, 3.9, 25.83], [-0.08, 5.65, 27.55], [0.1, 0.4, 40.56], [1.24, 3.37, 40.7], [-1.43, 2.27, 40.02], [-0.68, 4.3, 38.67], [0.49, 1.18, 37.84], [1.59, 4.04, 37.68], [-1.68, 1.63, 35.75], [-4.43, 6.38, 35.3], [0.6, 1.4, 34.85], [1.16, 2.72, 32.66], [-1.61, 1.69, 32.82], [-4.3, 6.52, 31.87], [0.43, 0.86, 30.73], [-2.2, 5.62, 29.79], [-1.04, 2.76, 30.36], [-3.79, 2.35, 40.56], [-2.65, 5.32, 40.7], [-5.33, 4.21, 40.02], [-4.58, 6.24, 38.67], [-3.41, 3.13, 37.84], [-2.3, 5.99, 37.68], [-5.57, 3.57, 35.75], [-0.54, 4.44, 35.3], [-3.29, 3.35, 34.85], [-2.69, 4.72, 32.78], [-5.49, 3.69, 32.82], [-0.37, 4.59, 31.91], [-3.42, 2.86, 30.77], [1.63, 3.67, 29.62], [-4.99, 4.69, 30.3]], "largest_force_eV_per_A": 0.022}, "notes_on_the_results": {"warnings": ["The Fermi level has reached r²SCAN's own conduction band, whose carriers hold it back, so the barriers are less sure. The edges are read just behind the relaxed atoms.", "The comparison with measurements had no search of the whole zone, and took every spin–orbit shift from r²SCAN, so it doesn't test how the edges of BiOCl are found here."], "why_null": "Values of electron_barrier_eV, hole_barrier_eV and interface_dipole_eV that aren't known to be sound are left out."}, "run_times": ["structure search with the learned potential PET-MAD and D3 (84 atoms): 140 s on 16 vCPUs (Intel Xeon).", "r²SCAN+rVV10 potentials and edges of a bulk crystal in our DFT code (6 atoms): 4 s on 16 vCPUs (AMD EPYC).", "HSE06 band edges of a bulk crystal in our DFT code (6 atoms): 6 s on 16 vCPUs (AMD EPYC).", "r²SCAN+rVV10 relaxation of a slab in our DFT code, 3 runs (30 to 84 atoms): 27 to 161 s each on 16 vCPUs (AMD EPYC, Intel Xeon).", "r²SCAN+rVV10 single point of a slab in our DFT code, 3 runs (30 to 84 atoms): 24 to 117 s each on 16 vCPUs (AMD EPYC, Intel Xeon).", "HSE06 band edges of BiOCl, at listed points and over the zone, in our DFT code (6 atoms): 12 s on 16 vCPUs (AMD EPYC).", "HSE06 band edges of BiOCl over the zone, without and with spin–orbit coupling, each started from r²SCAN, in our DFT code (6 atoms): 32 s on 16 vCPUs (Intel Xeon)."]}